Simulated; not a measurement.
{"material": "Pnma NaMgF₃(010) on Pm-3m SrTiO₃(100)", "family": "junctions of semiconductors and insulators", "design": {"substrate": "SrTiO3", "film": "NaMgF3", "fit": 1}, "method": "One abrupt interface between two stoichiometric slabs in vacuum, at 0 K, with the film strained to the substrate. Indices are on the axes of each space group's standard setting. Each crystal was relaxed beforehand in r²SCAN+rVV10 in VASP. The learned potential PET-MAD ranked its faces and endings, and with D3 chose the arrangement, and but for magnetic metals and some other magnets set the film's thinning and inner displacements and each slab's far face, which DFT holds as they are. r²SCAN+rVV10 in our DFT code (PAW, 480 eV, dipole correction) relaxed up to 6 Å on each side of the interface, and the same atoms of each slab alone, for up to three pairs of endings. The values are those of the pair with the highest work of separation less the cost of its two cuts, which is the potential's less what the bare slabs gain in DFT. Band edges are those of the unstrained bulk crystals in HSE06, plus any spin–orbit shift from r²SCAN in VASP, lined up by the atoms' potentials in each slab's middle, and followed to the interface along any field there.", "check_against_measurements": {"summary": "The valence offsets were compared with published measurements on 103 pairs, whatever face was measured, and the conduction offsets on 40, many of them derived from measured gaps. They were 0.91 and 0.93 eV off (root mean square). Half of the valence offsets were within 0.38 eV, but 19 missed by over 1 eV, and the worst by 3.9 eV. Sorted afterwards, those with a face that is said to be made neutral by a partly filled plane, or with a warning of a field, did no better than predicting no change, and those with a gap of over 6 eV were about 1.2 eV off. The work and the dipole are unchecked. About a fifth of the library was added after this comparison: most of its magnets, ordered alloys and semimetals, every crystal of over 24 atoms, and those with Pr, Nd or a noble gas.", "properties": {"valence offset": {"bar": "missed, with a mean error in a change of 0.92 eV, against a bar of 0.35 and 1.76 for predicting no change", "least_change_taken_as_resolved": "0.95 eV"}, "conduction offset": {"bar": "missed, with a mean error in a change of 0.70 eV, against a bar of 0.35 and 1.42 for predicting no change", "least_change_taken_as_resolved": "0.95 eV"}}}, "warnings": ["Nothing tests how far the two crystals would react in time, or whether this interface could be grown. Other faces, endings or oxygen contents can give very different values."], "substrate": {"formula": "SrTiO3", "space_group": "Pm-3m", "lattice_lengths_A": [3.902, 3.902, 3.902], "face": "(100)", "cells_in_the_ending": 1, "outer_planes_before_relaxing": "SrO, TiO₂ at 2.0 Å", "on_the_relaxed_bare_face": "each element's outermost atom lies at a depth of 0.0 Å for O, 0.2 Å for Sr and 1.9 Å for Ti", "hse06_gap_eV": 3.34, "r2scan_rvv10_gap_without_spin_orbit_coupling_eV": 2.27, "spin_orbit_coupling_included": true, "bare_ionisation_energy_eV": 4.59, "bare_electron_affinity_eV": 1.25}, "film": {"formula": "NaMgF3", "space_group": "Pnma", "lattice_lengths_A": [5.442, 7.553, 5.269], "face": "(010)", "cells_in_the_ending": 1, "outer_planes_before_relaxing": "F₂, Mg₂ at 0.4 Å, F₂ at 0.8 Å, Na₂F₂ at 2.3 Å", "on_the_relaxed_bare_face": "each element's outermost atom lies at a depth of 0.0 Å for F, 0.4 Å for Mg and 2.1 Å for Na", "note": "The lattice lengths are the unstrained crystal's, and the bare levels the strained film's.", "hse06_gap_eV": 9.61, "r2scan_rvv10_gap_without_spin_orbit_coupling_eV": 8.16, "spin_orbit_coupling_included": false, "bare_ionisation_energy_eV": 9.69, "bare_electron_affinity_eV": 0.09}, "fit": "1 cell of NaMgF₃(010) on 2 of SrTiO₃(100), with [100] along [011], in 30.5 Å² and 100 atoms; the film is strained by +4.7% and +1.4% in the plane and −1.5% along its normal", "values": {"valence_offset_eV": -4.21, "conduction_offset_eV": 2.06, "work_of_separation_J_per_m2": 2.01, "shortest_distance_across_A": 1.98, "interface_dipole_eV": 0.89, "alignment": "straddling (type I), with the lower conduction edge in SrTiO₃ and the higher valence edge in SrTiO₃"}, "standard_errors": {}, "definitions": {"valence_offset_eV": "The film's valence edge less the substrate's.", "conduction_offset_eV": "The film's conduction edge less the substrate's.", "work_of_separation_J_per_m2": "The energy to part the interface into two relaxed slabs, with the film still strained.", "shortest_distance_across_A": "The shortest distance between an atom of the substrate and one of the film.", "interface_dipole_eV": "How far joining raises the film's levels against the substrate's, from where a common vacuum level puts them."}, "search": ["the learned potential PET-MAD, with D3's dispersion, relaxed 32 placings of 4 pairs of endings, and has a work of separation of 2.14 J/m² for this one", "SrTiO₃ ends, before relaxing and in one cell of its face, in SrO, TiO₂ at 2.0 Å", "NaMgF₃ ends, before relaxing and in one cell of its face, in F₂, Mg₂ at 0.4 Å, F₂ at 0.8 Å, Na₂F₂ at 2.3 Å"], "other_endings": ["in the same DFT with SrTiO₃ ending in TiO₂, SrO at 2.0 Å and NaMgF₃ ending in Na₂F₂, F₂ at 1.5 Å, Mg₂ at 1.9 Å, F₂ at 2.3 Å, which ranks 0.32 J/m² behind: valence offset −3.12 eV, conduction offset +3.15 eV, dipole −0.83 eV and work of separation 1.68 J/m², with a bare ionisation energy of 7.16 eV for SrTiO₃, a bare ionisation energy of 9.45 eV for NaMgF₃ and F–Ti nearest across (its joined cell's furthest atom, of Na, moved 0.23 Å)", "in the same DFT with SrTiO₃ ending in TiO₂, SrO at 2.0 Å, which ranks 0.54 J/m² behind: valence offset −2.94 eV, conduction offset +3.34 eV, dipole −0.40 eV and work of separation 1.47 J/m², with a bare ionisation energy of 7.16 eV for SrTiO₃ and F–Ti nearest across (its joined cell's furthest atom, of F, moved 0.78 Å)"], "bonding": "shortest distance across 1.98 Å (Mg–O, the film's atom first); contacts within 1.17 times their covalent radii and 0.7 Å of both atoms' shortest: Mg–O 6.6 per nm² at 1.98 Å, F–Sr 13.1 per nm² at 2.51–2.76 Å", "structure": {"cell_A": [[3.902, 3.902, 0.0], [-3.902, 3.902, 0.0], [0.0, 0.0, 50.4]], "symbols": "Ti O O Sr O Ti O O Sr O Ti O O Sr O Ti O O Sr O Ti O O Sr O Ti O O Sr O Ti O O Sr O Ti O O Sr O Ti O O Sr O Ti O O Sr O Na Na F F F F Mg Mg F F Na Na F F F F Mg Mg F F Na Na F F F F Mg Mg F F Na Na F F F F Mg Mg F F Na Na F F F F Mg Mg F F", "substrate_atoms": 50, "positions_from_the_learned_potential_A": [[1.89, 1.9, 7.13], [0.05, 1.98, 7.04], [-1.91, 3.94, 7.04], [3.87, 3.89, 8.87], [-1.93, 5.86, 8.97], [1.91, 1.95, 10.94], [0.02, 1.95, 10.92], [-1.92, 3.9, 10.92], [0.0, 0.0, 12.86], [1.95, 1.95, 12.86], [1.95, 1.95, 14.81], [-0.0, 1.95, 14.81], [-1.95, 3.9, 14.81], [0.0, 0.0, 16.76], [1.95, 1.95, 16.76], [1.95, 1.95, 18.71], [-0.0, 1.95, 18.71], [-1.95, 3.9, 18.71], [3.89, 3.9, 20.64], [1.92, 1.99, 20.65], [-1.97, 5.82, 22.63], [0.01, 2.01, 22.66], [-2.01, 3.91, 22.52], [-0.02, 7.77, 24.43], [-1.81, 5.77, 24.53], [1.89, 5.81, 7.13], [0.05, 5.88, 7.04], [1.99, 3.94, 7.04], [-0.03, 3.89, 8.87], [-1.93, 1.96, 8.97], [1.91, 5.85, 10.94], [0.02, 5.85, 10.92], [1.98, 3.9, 10.92], [-0.0, 3.9, 12.86], [1.95, 5.85, 12.86], [1.95, 5.85, 14.81], [-0.0, 5.85, 14.81], [1.95, 3.9, 14.81], [-0.0, 3.9, 16.76], [1.95, 5.85, 16.76], [1.95, 5.85, 18.71], [-0.0, 5.85, 18.71], [1.95, 3.9, 18.71], [-0.01, 3.89, 20.63], [-1.91, 1.92, 20.65], [1.91, 5.84, 22.63], [0.01, 5.79, 22.52], [2.01, 3.91, 22.66], [-0.04, 3.88, 24.43], [-2.03, 2.09, 24.53], [0.34, 4.06, 43.15], [0.15, 0.34, 43.15], [2.16, 5.4, 43.36], [1.49, 2.17, 43.36], [0.02, 6.24, 41.87], [-1.56, 3.93, 41.87], [-1.91, 5.88, 41.51], [-1.93, 2.0, 41.51], [0.03, 1.64, 41.11], [1.63, 3.93, 41.12], [-0.12, 3.7, 39.6], [3.7, 3.78, 39.59], [-2.18, 2.47, 39.62], [-1.43, 5.62, 39.62], [1.64, 3.93, 38.12], [0.03, 1.64, 38.11], [-1.92, 1.98, 37.75], [1.98, 1.98, 37.75], [-1.58, 3.93, 37.38], [0.02, 6.22, 37.39], [0.18, 4.16, 35.89], [-3.64, 4.08, 35.89], [2.23, 5.38, 35.89], [1.48, 2.24, 35.89], [0.03, 6.22, 34.39], [-1.58, 3.93, 34.4], [-1.92, 5.88, 34.03], [-1.92, 1.98, 34.03], [0.03, 1.63, 33.67], [1.64, 3.93, 33.66], [-0.13, 3.69, 32.17], [3.7, 3.77, 32.17], [-2.18, 2.48, 32.17], [-1.43, 5.62, 32.17], [1.63, 3.93, 30.61], [0.02, 1.63, 30.61], [-1.94, 1.99, 30.31], [-1.91, 5.86, 30.31], [-1.57, 3.92, 29.94], [0.02, 6.24, 29.94], [0.21, 4.06, 28.47], [0.16, 0.2, 28.46], [2.16, 5.48, 28.42], [1.58, 2.17, 28.42], [0.02, 6.34, 26.73], [-1.47, 3.93, 26.73], [1.97, 1.98, 26.51], [-1.92, 1.98, 26.51], [0.02, 1.54, 26.37], [1.54, 3.93, 26.37]], "relaxed_positions_A": [[1.89, 1.9, 7.13], [0.05, 1.98, 7.04], [-1.91, 3.94, 7.04], [3.87, 3.89, 8.87], [-1.93, 5.86, 8.97], [1.91, 1.95, 10.94], [0.02, 1.95, 10.92], [-1.92, 3.9, 10.92], [0.0, 0.0, 12.86], [1.95, 1.95, 12.86], [1.95, 1.95, 14.81], [0.0, 1.95, 14.81], [-1.95, 3.9, 14.81], [0.0, 0.0, 16.76], [1.95, 1.95, 16.76], [1.95, 1.95, 18.71], [0.0, 1.95, 18.71], [-1.95, 3.9, 18.71], [3.89, 3.9, 20.63], [1.93, 1.99, 20.66], [-1.96, 5.83, 22.63], [0.01, 2.0, 22.67], [-2.0, 3.91, 22.54], [-0.01, 7.77, 24.43], [-1.82, 5.77, 24.55], [1.89, 5.81, 7.13], [0.05, 5.88, 7.04], [1.99, 3.94, 7.04], [-0.03, 3.89, 8.87], [-1.93, 1.96, 8.97], [1.91, 5.85, 10.94], [0.02, 5.85, 10.92], [1.98, 3.9, 10.92], [0.0, 3.9, 12.86], [1.95, 5.85, 12.86], [1.95, 5.85, 14.81], [0.0, 5.85, 14.81], [1.95, 3.9, 14.81], [0.0, 3.9, 16.76], [1.95, 5.85, 16.76], [1.95, 5.85, 18.71], [0.0, 5.85, 18.71], [1.95, 3.9, 18.71], [-0.01, 3.89, 20.63], [-1.91, 1.93, 20.66], [1.92, 5.84, 22.63], [0.01, 5.8, 22.54], [2.0, 3.91, 22.67], [-0.04, 3.89, 24.42], [-2.03, 2.08, 24.55], [0.34, 4.06, 43.18], [0.15, 0.34, 43.18], [2.16, 5.4, 43.39], [1.49, 2.16, 43.39], [0.02, 6.24, 41.9], [-1.56, 3.93, 41.9], [-1.91, 5.88, 41.54], [-1.93, 2.0, 41.54], [0.03, 1.64, 41.14], [1.64, 3.93, 41.15], [-0.12, 3.7, 39.63], [3.7, 3.78, 39.62], [-2.18, 2.47, 39.65], [-1.43, 5.62, 39.65], [1.64, 3.93, 38.15], [0.03, 1.64, 38.14], [-1.92, 1.98, 37.78], [1.98, 1.98, 37.78], [-1.58, 3.93, 37.41], [0.03, 6.22, 37.42], [0.19, 4.16, 35.92], [-3.64, 4.08, 35.92], [2.23, 5.38, 35.92], [1.48, 2.24, 35.92], [0.03, 6.22, 34.42], [-1.58, 3.92, 34.43], [-1.92, 5.88, 34.06], [-1.92, 1.98, 34.06], [0.03, 1.63, 33.7], [1.64, 3.93, 33.69], [-0.13, 3.69, 32.2], [3.7, 3.77, 32.2], [-2.18, 2.48, 32.2], [-1.43, 5.62, 32.2], [1.63, 3.93, 30.67], [0.03, 1.63, 30.66], [-1.94, 1.99, 30.33], [-1.91, 5.86, 30.33], [-1.55, 3.92, 29.98], [0.02, 6.26, 29.98], [0.2, 4.06, 28.45], [0.16, 0.19, 28.45], [2.16, 5.47, 28.45], [1.57, 2.16, 28.45], [0.02, 6.32, 26.77], [-1.49, 3.92, 26.78], [1.96, 1.97, 26.53], [-1.93, 1.96, 26.53], [0.01, 1.52, 26.4], [1.52, 3.92, 26.4]], "largest_force_eV_per_A": 0.019}, "run_times": ["structure search with the learned potential PET-MAD and D3 (100 atoms): 225 s on 16 vCPUs (AMD EPYC).", "r²SCAN+rVV10 potentials and edges of a bulk crystal in our DFT code, 2 runs (5 to 20 atoms): 4 to 5 s each on 16 vCPUs (AMD EPYC).", "HSE06 band edges of a bulk crystal in our DFT code, 2 runs (5 to 20 atoms): 5 to 13 s each on 16 vCPUs (AMD EPYC, Intel Xeon).", "r²SCAN+rVV10 relaxation of a slab in our DFT code, 7 runs (50 to 100 atoms): 56 to 260 s each on 16 vCPUs (AMD EPYC, Intel Xeon).", "r²SCAN+rVV10 single point of a slab in our DFT code, 7 runs (50 to 100 atoms): 17 to 139 s each on 16 vCPUs (AMD EPYC, Intel Xeon)."]}